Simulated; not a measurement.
{"material": "Amm2 KNbO₃(100) on Fd-3m C(100)", "family": "junctions of semiconductors and insulators", "design": {"substrate": "C", "film": "KNbO3", "fit": 1}, "method": "One abrupt interface between two stoichiometric slabs in vacuum, at 0 K, with the film strained to the substrate. Indices are on the axes of each space group's standard setting. Each crystal was relaxed beforehand in r²SCAN+rVV10 in VASP. The learned potential PET-MAD ranked its faces and endings, and with D3 chose the arrangement, and but for magnetic metals and some other magnets set the film's thinning and inner displacements and each slab's far face, which DFT holds as they are. r²SCAN+rVV10 in our DFT code (PAW, 480 eV, dipole correction) relaxed up to 6 Å on each side of the interface, and the same atoms of each slab alone, for up to three pairs of endings. The values are those of the pair with the highest work of separation less the cost of its two cuts, which is the potential's less what the bare slabs gain in DFT. A bare slab of diamond, Si, Ge or SiC is then run again, as a single point, from parallel and opposed spins on its atoms that lack a fourth neighbour. If that lowers it by over 0.02 J/m², the joined cell is run from the same start. The bare slab is also started with 2 µB on any atom that has only two neighbours, and relaxed from that. A cell that spin lowers by over 0.005 J/m², and leaves with a force of over 0.3 eV/Å, is relaxed again with it, and each cell's lowest state counts. That is done for the first pair of endings, and for any other that trails it by less than the first's bare slabs gain plus 0.15 J/m², and their ranking then counts each joined cell's gain too. Band edges are those of the unstrained bulk crystals in HSE06, plus any spin–orbit shift, lined up by the atoms' potentials in each slab's middle, and followed to the interface along any field there. The spin–orbit shifts of KNbO₃ are from r²SCAN in VASP.", "check_against_measurements": {"summary": "The valence offsets were compared with published measurements on 103 pairs, whatever face was measured, and the conduction offsets on 40, many of them derived from measured gaps. They were 0.91 and 0.93 eV off (root mean square). Half of the valence offsets were within 0.38 eV, but 19 missed by over 1 eV, and the worst by 3.9 eV. Sorted afterwards, those with a face that is said to be made neutral by a partly filled plane, or with a warning of a field, did no better than predicting no change, and those with a gap of over 6 eV were about 1.2 eV off. The work and the dipole are unchecked. About a fifth of the library was added after this comparison: most of its magnets, ordered alloys and semimetals, every crystal of over 24 atoms, and those with Pr, Nd or a noble gas.", "properties": {"valence offset": {"bar": "missed, with a mean error in a change of 0.92 eV, against a bar of 0.35 and 1.76 for predicting no change", "least_change_taken_as_resolved": "0.95 eV"}, "conduction offset": {"bar": "missed, with a mean error in a change of 0.70 eV, against a bar of 0.35 and 1.42 for predicting no change", "least_change_taken_as_resolved": "0.95 eV"}}}, "known_limit": "Our DFT code often warns that a k-mesh, which is shifted off Γ, lacks the crystal's symmetry. For 107 bulk crystals with that warning, the HSE06 gaps were within 0.1 eV of VASP's. Its effect on the slabs is untested.", "warnings": ["Nothing tests how far the two crystals would react in time, or whether this interface could be grown. Other faces, endings or oxygen contents can give very different values."], "caution": "Some of these results are doubtful; see the notes after them.", "substrate": {"formula": "C", "space_group": "Fd-3m", "lattice_lengths_A": [3.559, 3.559, 3.559], "face": "(100)", "cells_in_the_ending": 1, "outer_planes_before_relaxing": "C, C at 0.9 Å, C at 1.8 Å, C at 2.7 Å", "hse06_gap_eV": 5.3, "r2scan_rvv10_gap_without_spin_orbit_coupling_eV": 4.34, "spin_orbit_coupling_included": false, "bare_ionisation_energy_eV": null, "bare_electron_affinity_eV": null}, "film": {"formula": "KNbO3", "space_group": "Amm2", "lattice_lengths_A": [3.965, 5.683, 5.701], "face": "(100)", "cells_in_the_ending": 2, "outer_planes_before_relaxing": "KO, Nb₂O₄ at 2.0 Å", "on_the_relaxed_bare_face": "each element's outermost atom lies at a depth of 0.0 Å for K, 0.1 Å for O and 1.8 Å for Nb", "note": "The lattice lengths are the unstrained crystal's, and the bare levels the strained film's.", "hse06_gap_eV": 3.29, "r2scan_rvv10_gap_without_spin_orbit_coupling_eV": 2.38, "spin_orbit_coupling_included": true, "bare_ionisation_energy_eV": 5.35, "bare_electron_affinity_eV": 2.06}, "fit": "2 cells of KNbO₃(100) on 5 of C(100), with [001] along [01-3], in 31.7 Å² and 140 atoms; the film is strained by −1.0% and −1.3% in the plane and +0.6% along its normal", "values": {"valence_offset_eV": null, "conduction_offset_eV": null, "work_of_separation_J_per_m2": null, "shortest_distance_across_A": 1.23, "interface_dipole_eV": null, "alignment": null}, "standard_errors": {"valence_offset_eV": null, "conduction_offset_eV": null, "interface_dipole_eV": null}, "definitions": {"valence_offset_eV": "The film's valence edge less the substrate's.", "conduction_offset_eV": "The film's conduction edge less the substrate's.", "work_of_separation_J_per_m2": "The energy to part the interface into two relaxed slabs, with the film still strained.", "shortest_distance_across_A": "The shortest distance between an atom of the substrate and one of the film.", "interface_dipole_eV": "How far joining raises the film's levels against the substrate's, from where a common vacuum level puts them.", "standard_errors": "Rough allowances for tied endings, a field in a slab, charge in r²SCAN's bands or a semimetal's gap on the k-mesh. They aren't statistical, and leave out the method's own error."}, "search": ["C ends, before relaxing and in one cell of its face, in C, C at 0.9 Å, C at 1.8 Å, C at 2.7 Å", "KNbO₃(100) is made neutral by a partly filled outer plane, and ends, before relaxing and in 2 cells of its face, in KO, Nb₂O₄ at 2.0 Å", "the far face of C, away from the interface, is capped with hydrogen, which the count of atoms includes"], "other_endings": [], "bonding": "shortest distance across 1.23 Å (O–C, the film's atom first); contacts within 1.17 times their covalent radii and 0.7 Å of both atoms' shortest: O–C 3.2 per nm² at 1.23 Å, K–C 12.6 per nm² at 2.70–3.26 Å", "structure": {"cell_A": [[2.516, 5.033, 0.0], [-5.033, 2.516, 0.0], [0.0, 0.0, 50.4]], "symbols": "C C C C C C C C C C C C C C C C H H C C C C C C C C C C C C C C C C H H C C C C C C C C C C C C C C C C H H C C C C C C C C C C C C C C C C H H C C C C C C C C C C C C C C C C H H K O Nb O O Nb O O K O K O Nb O O Nb O O K O K O Nb O O Nb O O K O K O Nb O O Nb O O K O K O Nb O O Nb O O O K", "substrate_atoms": 90, "positions_from_the_learned_potential_A": [[-2.37, 3.78, 7.95], [-2.52, 2.52, 8.79], [-1.26, 2.52, 9.69], [-1.26, 3.77, 10.57], [-2.52, 3.77, 11.46], [-2.52, 2.52, 12.34], [-1.26, 2.52, 13.23], [-1.26, 3.77, 14.12], [-2.52, 3.77, 15.01], [-2.52, 2.52, 15.9], [-1.26, 2.52, 16.79], [-1.25, 3.76, 17.69], [-2.52, 3.75, 18.53], [-2.53, 2.42, 19.42], [-1.33, 2.5, 20.41], [-1.85, 3.76, 21.05], [-2.76, 3.78, 6.94], [-1.36, 3.77, 7.7], [-2.37, 6.29, 7.95], [-2.52, 5.03, 8.79], [-1.26, 5.03, 9.69], [-1.26, 6.29, 10.57], [-2.52, 6.29, 11.46], [-2.52, 5.03, 12.34], [-1.26, 5.03, 13.23], [-1.26, 6.29, 14.12], [-2.52, 6.29, 15.01], [-2.52, 5.03, 15.9], [-1.26, 5.03, 16.79], [-1.26, 6.29, 17.67], [-2.51, 6.31, 18.53], [-2.52, 5.03, 19.33], [-1.35, 5.02, 20.37], [-1.8, 6.29, 21.05], [-2.76, 6.29, 6.94], [-1.36, 6.29, 7.7], [0.15, 1.26, 7.95], [2.51, 5.03, 8.79], [-3.78, 2.52, 9.69], [-3.77, 3.77, 10.57], [-0.0, 1.26, 11.46], [0.0, 0.0, 12.34], [-3.77, 2.52, 13.23], [-3.77, 3.77, 14.12], [-0.0, 1.26, 15.01], [0.0, 0.0, 15.9], [-3.77, 2.52, 16.79], [-3.78, 3.78, 17.67], [0.0, 1.3, 18.57], [0.02, 0.1, 19.42], [-3.78, 2.52, 20.34], [-3.24, 3.77, 21.05], [-0.25, 1.26, 6.94], [-3.88, 3.77, 7.7], [0.15, 3.78, 7.95], [-0.01, 2.52, 8.79], [1.26, 2.52, 9.69], [1.26, 3.77, 10.57], [-0.0, 3.77, 11.46], [-0.0, 2.52, 12.34], [1.26, 2.52, 13.23], [1.26, 3.77, 14.12], [-0.0, 3.77, 15.01], [-0.0, 2.52, 15.9], [1.26, 2.52, 16.79], [1.25, 3.79, 17.69], [-0.0, 3.78, 18.63], [0.01, 2.54, 19.55], [-3.68, 5.05, 20.37], [1.84, 3.78, 21.06], [-0.25, 3.78, 6.94], [1.15, 3.77, 7.7], [-2.37, 1.26, 7.95], [-0.01, 5.03, 8.79], [1.26, 5.03, 9.69], [-1.26, 1.26, 10.57], [-0.0, 6.29, 11.46], [-0.0, 5.03, 12.34], [1.26, 5.03, 13.23], [-1.26, 1.26, 14.12], [-0.0, 6.29, 15.01], [-0.0, 5.03, 15.9], [1.26, 5.03, 16.79], [-1.26, 1.26, 17.68], [-0.0, 6.25, 18.57], [-0.02, 5.01, 19.55], [1.32, 5.05, 20.41], [-1.26, 1.26, 21.28], [-0.25, 6.29, 6.94], [-1.36, 1.26, 7.7], [-0.05, 3.75, 43.46], [-2.57, 4.98, 43.36], [-1.29, 1.27, 41.15], [-1.91, 3.04, 41.44], [0.51, 1.83, 41.45], [-2.53, 5.07, 41.59], [1.78, 4.39, 41.45], [-0.63, 5.6, 41.45], [-0.03, 3.79, 39.32], [-1.31, 1.22, 39.31], [-3.8, 2.53, 39.35], [-2.57, 4.99, 39.23], [-1.23, 1.37, 37.29], [-1.96, 3.1, 37.29], [0.57, 1.84, 37.29], [-2.49, 5.15, 37.29], [1.82, 4.36, 37.29], [-0.69, 5.62, 37.29], [-0.02, 3.81, 35.29], [-1.33, 1.21, 35.3], [-3.79, 2.55, 35.29], [-2.58, 4.98, 35.3], [-1.23, 1.37, 33.3], [-1.96, 3.1, 33.3], [0.57, 1.84, 33.3], [-2.49, 5.15, 33.3], [1.82, 4.36, 33.3], [-0.69, 5.62, 33.3], [-0.02, 3.81, 31.31], [-1.33, 1.21, 31.31], [-3.79, 2.55, 31.31], [-2.58, 4.98, 31.31], [-1.23, 1.37, 29.31], [-1.96, 3.1, 29.31], [0.57, 1.84, 29.31], [-2.49, 5.15, 29.31], [1.82, 4.36, 29.31], [-0.69, 5.62, 29.31], [-0.02, 3.8, 27.26], [-1.28, 1.27, 27.16], [-3.79, 2.54, 27.29], [-2.55, 5.03, 27.23], [-1.28, 1.27, 25.29], [-1.93, 3.17, 25.13], [0.62, 1.9, 25.12], [-2.54, 5.04, 25.39], [1.88, 4.41, 25.14], [-0.67, 5.68, 25.12], [-1.26, 1.26, 22.51], [-3.81, 2.53, 23.36]], "relaxed_positions_A": [[-2.37, 3.78, 7.95], [-2.52, 2.52, 8.79], [-1.26, 2.52, 9.69], [-1.26, 3.77, 10.57], [-2.52, 3.77, 11.46], [-2.52, 2.52, 12.34], [-1.26, 2.52, 13.23], [-1.26, 3.77, 14.12], [-2.52, 3.77, 15.01], [-2.52, 2.52, 15.9], [-1.26, 2.52, 16.79], [-1.25, 3.76, 17.69], [-2.52, 3.75, 18.54], [-2.53, 2.43, 19.43], [-1.32, 2.5, 20.42], [-1.83, 3.76, 21.08], [-2.76, 3.78, 6.94], [-1.36, 3.77, 7.7], [-2.37, 6.29, 7.95], [-2.52, 5.03, 8.79], [-1.26, 5.03, 9.69], [-1.26, 6.29, 10.57], [-2.52, 6.29, 11.46], [-2.52, 5.03, 12.34], [-1.26, 5.03, 13.23], [-1.26, 6.29, 14.12], [-2.52, 6.29, 15.01], [-2.52, 5.03, 15.9], [-1.26, 5.03, 16.79], [-1.26, 6.29, 17.67], [-2.51, 6.32, 18.54], [-2.51, 5.03, 19.35], [-1.35, 5.02, 20.38], [-1.79, 6.29, 21.06], [-2.76, 6.29, 6.94], [-1.36, 6.29, 7.7], [0.15, 1.26, 7.95], [2.51, 5.03, 8.79], [-3.78, 2.52, 9.69], [-3.77, 3.77, 10.57], [-0.0, 1.26, 11.46], [0.0, 0.0, 12.34], [-3.77, 2.52, 13.23], [-3.77, 3.77, 14.12], [0.0, 1.26, 15.01], [0.0, 0.0, 15.9], [-3.77, 2.52, 16.79], [-3.78, 3.78, 17.67], [-0.0, 1.3, 18.58], [0.01, 0.09, 19.44], [-3.78, 2.51, 20.35], [-3.25, 3.77, 21.06], [-0.25, 1.26, 6.94], [-3.88, 3.77, 7.7], [0.15, 3.78, 7.95], [-0.01, 2.52, 8.79], [1.26, 2.52, 9.69], [1.26, 3.77, 10.57], [-0.0, 3.77, 11.46], [0.0, 2.52, 12.34], [1.26, 2.52, 13.23], [1.26, 3.77, 14.12], [0.0, 3.77, 15.01], [0.0, 2.52, 15.9], [1.26, 2.52, 16.79], [1.25, 3.79, 17.69], [0.0, 3.77, 18.63], [0.01, 2.54, 19.55], [-3.68, 5.05, 20.38], [1.83, 3.79, 21.09], [-0.25, 3.78, 6.94], [1.15, 3.77, 7.7], [-2.37, 1.26, 7.95], [-0.01, 5.03, 8.79], [1.26, 5.03, 9.69], [-1.26, 1.26, 10.57], [-0.0, 6.29, 11.46], [0.0, 5.03, 12.34], [1.26, 5.03, 13.23], [-1.26, 1.26, 14.12], [0.0, 6.29, 15.01], [0.0, 5.03, 15.9], [1.26, 5.03, 16.79], [-1.26, 1.26, 17.68], [-0.0, 6.25, 18.58], [-0.01, 5.01, 19.55], [1.32, 5.05, 20.42], [-1.26, 1.26, 21.27], [-0.25, 6.29, 6.94], [-1.36, 1.26, 7.7], [-0.04, 3.73, 43.47], [-2.57, 4.97, 43.36], [-1.28, 1.26, 41.15], [-1.91, 3.03, 41.45], [0.52, 1.82, 41.45], [-2.53, 5.06, 41.6], [1.79, 4.38, 41.45], [-0.62, 5.59, 41.45], [-0.02, 3.78, 39.33], [-1.3, 1.21, 39.31], [-3.79, 2.52, 39.35], [-2.57, 4.98, 39.24], [-1.23, 1.36, 37.29], [-1.95, 3.09, 37.29], [0.57, 1.83, 37.29], [-2.48, 5.14, 37.29], [1.82, 4.35, 37.29], [-0.68, 5.61, 37.29], [-0.01, 3.8, 35.3], [-1.32, 1.2, 35.3], [-3.79, 2.54, 35.3], [-2.58, 4.97, 35.3], [-1.23, 1.36, 33.3], [-1.95, 3.09, 33.31], [0.57, 1.83, 33.3], [-2.48, 5.14, 33.3], [1.82, 4.35, 33.31], [-0.68, 5.61, 33.3], [-0.01, 3.8, 31.31], [-1.32, 1.2, 31.31], [-3.79, 2.54, 31.31], [-2.58, 4.97, 31.31], [-1.23, 1.36, 29.32], [-1.95, 3.09, 29.32], [0.57, 1.83, 29.32], [-2.48, 5.14, 29.32], [1.82, 4.35, 29.32], [-0.68, 5.61, 29.32], [-0.01, 3.8, 27.24], [-1.28, 1.27, 27.19], [-3.79, 2.54, 27.28], [-2.54, 5.04, 27.23], [-1.28, 1.27, 25.33], [-1.93, 3.15, 25.16], [0.62, 1.9, 25.13], [-2.54, 5.04, 25.39], [1.88, 4.41, 25.17], [-0.66, 5.67, 25.13], [-1.27, 1.26, 22.51], [-3.8, 2.52, 23.4]], "largest_force_eV_per_A": 0.158}, "spins_of_the_dangling_bonds": ["from a start with 2 µB on any atom with only two neighbours, and in our DFT code's spheres, the 5 atoms with dangling bonds on C's joining face keep 0.16 to 0.64 µB, of both signs, when it's bare, and 0.01 to 0.09 µB in the joined cell, which started with parallel spins", "spin on the dangling bonds of its joining face lowers C's bare slab by 0.17 J/m², once it's relaxed again", "starting the dangling bonds with spin lowers the joined cell by 0.04 J/m²"], "notes_on_the_results": {"warnings": ["Alone, the slab of C has states deep in its gap, as a face that isn't fully reconstructed does. Its bare levels, the dipole and the work may therefore be far from a real surface's, and so may the line-up where the crystals hardly bond.", "The slab of KNbO₃ carries a field. The values are less sure for that.", "KNbO₃'s bare levels, and so the dipole, are those of its partly filled plane, and may be far from a real surface's. So may the line-up, where the crystals hardly bond.", "The joined cell has next to no gap in r²SCAN, so the offsets depend on how the states there are filled.", "The crystals have begun to react or mix, and the values include that. These atoms have lost at least half of their shortest bonds to their own crystal, and are bonded to the other: 1 O of KNbO₃ (from Nb to C).", "The dangling bonds' spins were started only in the collinear ways that the method names, on structures that were found without them. r²SCAN often favours magnetism too much, and the real face may have none.", "The bare face of C has an atom with only two neighbours. Such an atom's two spins can lie parallel or paired at nearly the same energy, with quite different levels."], "why_null": "Values of valence_offset_eV, conduction_offset_eV, interface_dipole_eV, alignment, bare_ionisation_energy_eV, bare_electron_affinity_eV and work_of_separation_J_per_m2 that aren't known to be sound are left out."}, "run_times": ["structure search with the learned potential PET-MAD and D3 (140 atoms): 688 s on 16 vCPUs (AMD EPYC).", "r²SCAN+rVV10 potentials and edges of a bulk crystal in our DFT code, 2 runs (2 to 5 atoms): 7 to 8 s each on 16 vCPUs (AMD EPYC, Intel Xeon).", "HSE06 band edges of a bulk crystal in our DFT code, 2 runs (2 to 5 atoms): 4 to 6 s each on 16 vCPUs (AMD EPYC).", "r²SCAN+rVV10 relaxation of a slab in our DFT code, 3 runs (50 to 140 atoms): 74 to 1,378 s each on 16 vCPUs (Intel Xeon).", "r²SCAN+rVV10 single point of a slab in our DFT code, 3 runs (50 to 140 atoms): 38 to 69 s each on 16 vCPUs (Intel Xeon).", "r²SCAN+rVV10 single point of a slab, from further starts of its spins, in our DFT code, 6 runs (90 to 140 atoms): 45 to 223 s each on 16 vCPUs (AMD EPYC).", "r²SCAN+rVV10 relaxation of a slab, from further starts of its spins, in our DFT code, 4 runs (90 atoms): 257 to 1,063 s each on 16 vCPUs (AMD EPYC, Intel Xeon).", "HSE06 band edges of C, at listed points and over the zone, in our DFT code (2 atoms): 6 s on 16 vCPUs (AMD EPYC).", "HSE06 band edges of KNbO₃, at listed points and over the zone, in our DFT code (5 atoms): 11 s on 16 vCPUs (Intel Xeon)."]}